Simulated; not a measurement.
{"formula": "Zr2AgIn5", "space_group": "Pbam", "property": "orbital make-up of the electronic states", "method": {"name": "r²SCAN, with Löwdin's projections of the states", "program": "our DFT code", "known_error": "In our tests on 61 crystals, our DFT code and VASP agreed within 0.05 eV on a centre and 1 point on a share nine times in ten, but another choice of orbitals often changes a share by 10 to 60% of itself, and typically moves a centre by 0.1 eV, or by 0.3 for an early metal's d and 0.7 for a metal's p."}, "notes": ["Our DFT code projects the states on free atoms' orbitals, made orthogonal by Löwdin's method, and our own script averages over energy, so counts and shares are approximate.", "A shell's centre is the mean energy of the middle 80% of its filled states, over all its element's atoms, and its marks are the means around their 10% and 90% points. Its count includes its share of the bonds, so a formally empty shell has one too.", "Energies are from the Fermi level, and states are counted down to −12 eV, or −17 for Zr 4d, In 5s and In 5p. A shell may have gaps between its marks, so its centre is a mean and needn't be a level. Weight in a distant band can pull a mark far out, and the centre too.", "Densities of states are of both spins, and are converged to about 5%, except beside narrow peaks and in dips. Those at the Fermi level are averaged over about 0.1 eV, so beside a steep edge they take in its tail.", "The rest of the states lies in shells that aren't named, such as most elements' outer s, or in no orbital, as between the atoms. Most metals' empty p shells aren't projected on, so their neighbours' counts and shares take in part of that weight.", "These states are calculated without spin–orbit coupling, which would split In 5p."], "structure": {"cell": {"a": 6.22, "b": 12.382, "c": 4.435}, "sites": [["Zr", "4g", 0.2259, 0.3677, 0], ["Ag", "2b", 0, 0, 0.5], ["In", "2d", 0, 0.5, 0.5], ["In", "4g", 0.2241, 0.1148, 0], ["In", "4h", 0.0168, 0.7576, 0.5]], "relaxed_in": "r²SCAN", "starting_structure": "a guess, made by putting other elements into another crystal's structure, and relaxing or resizing it with learned potentials"}, "values": {"filled_shells": {"Zr 4d": {"electrons_per_atom": 3.3, "centre_eV": -2.09, "lower_mark_eV": -5.6, "upper_mark_eV": -0.5}, "Ag 4d": {"electrons_per_atom": 9.7, "centre_eV": -5.4, "lower_mark_eV": -6.2, "upper_mark_eV": -4.3}, "In 5s": {"electrons_per_atom": 1.1, "centre_eV": -6.19, "lower_mark_eV": -9.1, "upper_mark_eV": -2.6}, "In 5p": {"electrons_per_atom": 2.1, "centre_eV": -3.61, "lower_mark_eV": -7.8, "upper_mark_eV": -1.1}}, "states_at_the_fermi_level_per_eV_per_atom": 0.29, "mean_states_per_eV_per_atom_in_ranges_from_the_fermi_level": {"−1.5 to 0 eV": 0.38, "−0.3 to 0 eV": 0.3, "0 to 0.3 eV": 0.29, "0 to 1.5 eV": 0.56}, "shares_at_the_fermi_level_percent": {"Zr 4d": 53, "In 5p": 31, "In 5s": 9, "Ag 4d": 2, "the rest": 5}, "states_at_the_fermi_level_per_eV_per_atom_of_its_element": {"Zr 4d": 0.62, "Ag 4d": 0.039, "In 5s": 0.044, "In 5p": 0.15}}, "ground_state": {"method": "r²SCAN", "program": "our DFT code", "energy_above_hull_meV_per_atom": 0, "magnetic_order": "none"}, "notes_on_the_results": {"notes": ["Within 1.5 eV of the Fermi level the density of states, per eV and atom and averaged over about 0.1 eV, is highest (0.85) at the upper end of that range. Within 1.5 eV of the Fermi level it is lowest (0.27) at +0.25 eV."]}, "run_times": {"this_property": ["Our DFT code, r²SCAN single point with density of states (16 atoms, 144 k-points, 990-point k-mesh for the density of states): 62 s on 16 vCPUs (AMD EPYC)."]}}